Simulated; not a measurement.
{"film": "WSi2", "space_group": "I4/mmm (139)", "method": "Exact exchange with the random phase approximation (RPA) on PBEsol's orbitals, in our DFT code, on rev-vdW-DF2's structures, with a screening cutoff of 400 eV whose convergence wasn't tested. Fermi–Dirac smearing of 0.1 eV is roughly taken out by the mean of the energy and the free energy, which wasn't tested against narrower widths. The RPA's values haven't been checked against measurements. The functionals beside it: Plane-wave PAW DFT in our DFT code, with no Hubbard U or spin–orbit coupling. rev-vdW-DF2 made the structures, and the other functionals are single points on those. Each energy had a search for lower electronic states, and is extrapolated to no smearing. optB88-vdW is close kin to rev-vdW-DF2, so their agreement shows little, and RPBE has no dispersion, which leaves layered and molecular crystals strained or unbound. VASP repeats three of the functionals on the same structures and meshes, at 600 eV, with its GW datasets for the transition metals, as the lower of runs with and without spin.", "static_energy_of_formation_from_the_solid_elements_in_eV_an_atom": {"by_mesh": [{"k_meshes": {"WSi2": "7×7×7", "W": "9×9×9", "Si": "7×7×7"}, "RPA": -0.314}, {"k_meshes": {"WSi2": "9×9×9", "W": "12×12×12", "Si": "9×9×9"}, "RPA": -0.312}, {"k_meshes": {"WSi2": "11×11×11", "W": "15×15×15", "Si": "11×11×11"}, "RPA": -0.312}], "functionals": {"rev-vdW-DF2": -0.294, "r²SCAN+rVV10": -0.331, "optB88-vdW": -0.18, "RPBE": -0.307}, "functionals_in_VASP": {"rev-vdW-DF2": -0.314, "r²SCAN+rVV10": -0.324, "optB88-vdW": -0.185}}, "VASP's_as_a_percentage_of_dft's": {"rev-vdW-DF2": 106.8, "r²SCAN+rVV10": 97.9, "optB88-vdW": 102.8}, "functionals_as_percentages_of_the_RPA_on_its_finest_mesh": {"rev-vdW-DF2": 94, "r²SCAN+rVV10": 106, "optB88-vdW": 58, "RPBE": 98}, "structure_in_rev-vdW-DF2": {"cell": {"a_Å": 3.226, "b_Å": 3.226, "c_Å": 4.543, "alpha": 110.798, "beta": 110.798, "gamma": 90.0}, "fractional_positions": "Si 0.6651 0.6651 0.3302; Si 0.3349 0.3349 0.6698; W 0.0000 0.0000 0.0000"}, "run_times": ["the RPA on PBEsol's orbitals, in our DFT code, 6 runs (1 to 3 atoms): 8 to 17 s each on one H200.", "the RPA on PBEsol's orbitals, in our DFT code, 3 runs (2 atoms): 8 to 10 s each on one H100."]}